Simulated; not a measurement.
{"material": "I-4 ZnGa₂Se₄(001) on I4/mmm RbAgO(110)", "family": "junctions of semiconductors and insulators", "design": {"substrate": "RbAgO", "film": "ZnGa2Se4", "fit": 1}, "method": "One abrupt interface between two stoichiometric slabs in vacuum, at 0 K, with the film strained to the substrate. Indices are on the axes of each space group's standard setting. Each crystal was relaxed beforehand in r²SCAN+rVV10 in VASP. The learned potential PET-MAD ranked its faces and endings, and with D3 chose the arrangement, and but for magnetic metals and some other magnets set the film's thinning and inner displacements and each slab's far face, which DFT holds as they are. r²SCAN+rVV10 in our DFT code (PAW, 480 eV, dipole correction) relaxed up to 6 Å on each side of the interface, and the same atoms of each slab alone, for up to three pairs of endings. The values are those of the pair with the highest work of separation less the cost of its two cuts, which is the potential's less what the bare slabs gain in DFT. Band edges are those of the unstrained bulk crystals in HSE06, plus any spin–orbit shift from r²SCAN in VASP, lined up by the atoms' potentials in each slab's middle, and followed to the interface along any field there.", "check_against_measurements": {"summary": "The valence offsets were compared with published measurements on 103 pairs, whatever face was measured, and the conduction offsets on 40, many of them derived from measured gaps. They were 0.91 and 0.93 eV off (root mean square). Half of the valence offsets were within 0.38 eV, but 19 missed by over 1 eV, and the worst by 3.9 eV. Sorted afterwards, those with a face that is said to be made neutral by a partly filled plane, or with a warning of a field, did no better than predicting no change, and those with a gap of over 6 eV were about 1.2 eV off. The work and the dipole are unchecked. About a fifth of the library was added after this comparison: most of its magnets, ordered alloys and semimetals, every crystal of over 24 atoms, and those with Pr, Nd or a noble gas.", "properties": {"valence offset": {"bar": "missed, with a mean error in a change of 0.92 eV, against a bar of 0.35 and 1.76 for predicting no change", "least_change_taken_as_resolved": "0.95 eV"}, "conduction offset": {"bar": "missed, with a mean error in a change of 0.70 eV, against a bar of 0.35 and 1.42 for predicting no change", "least_change_taken_as_resolved": "0.95 eV"}}}, "known_limit": "Our DFT code often warns that a k-mesh, which is shifted off Γ, lacks the crystal's symmetry. For 107 bulk crystals with that warning, the HSE06 gaps were within 0.1 eV of VASP's. Its effect on the slabs is untested.", "warnings": ["Nothing tests how far the two crystals would react in time, or whether this interface could be grown. Other faces, endings or oxygen contents can give very different values."], "caution": "Some of these results are doubtful; see the notes after them.", "substrate": {"formula": "RbAgO", "space_group": "I4/mmm", "lattice_lengths_A": [9.968, 9.968, 5.746], "face": "(110)", "cells_in_the_ending": 1, "outer_planes_before_relaxing": "Rb₂AgO₂, Ag₂ at 2.2 Å", "on_the_relaxed_bare_face": "each element's outermost atom lies at a depth of 0.0 Å for Rb, 0.2 Å for Ag and 0.3 Å for O", "hse06_gap_eV": 2.88, "r2scan_rvv10_gap_without_spin_orbit_coupling_eV": 1.83, "spin_orbit_coupling_included": true, "bare_ionisation_energy_eV": 4.04, "bare_electron_affinity_eV": 1.16}, "film": {"formula": "ZnGa2Se4", "space_group": "I-4", "lattice_lengths_A": [5.533, 5.533, 10.876], "face": "(001)", "cells_in_the_ending": 2, "outer_planes_before_relaxing": "Ga, Se₄ at 1.3 Å, Zn₂Ga₂ at 2.7 Å", "on_the_relaxed_bare_face": "each element's outermost atom lies at a depth of 0.0 Å for Se, 0.1 Å for Ga and 1.6 Å for Zn", "note": "The lattice lengths are the unstrained crystal's, and the bare levels the strained film's.", "hse06_gap_eV": 2.43, "r2scan_rvv10_gap_without_spin_orbit_coupling_eV": 2.05, "spin_orbit_coupling_included": true, "bare_ionisation_energy_eV": 6.16, "bare_electron_affinity_eV": 3.73}, "fit": "4 cells of ZnGa₂Se₄(001) on 3 of RbAgO(110), with [1-10] along [1-1-1], in 121.5 Å² and 220 atoms; the film is strained by +4.0% and −4.5% in the plane and +0.6% along its normal", "values": {"valence_offset_eV": 0.69, "conduction_offset_eV": 0.24, "work_of_separation_J_per_m2": 0.87, "shortest_distance_across_A": 1.82, "interface_dipole_eV": 2.82, "alignment": "staggered (type II), with the lower conduction edge in RbAgO and the higher valence edge in ZnGa₂Se₄"}, "standard_errors": {}, "definitions": {"valence_offset_eV": "The film's valence edge less the substrate's.", "conduction_offset_eV": "The film's conduction edge less the substrate's.", "work_of_separation_J_per_m2": "The energy to part the interface into two relaxed slabs, with the film still strained.", "shortest_distance_across_A": "The shortest distance between an atom of the substrate and one of the film.", "interface_dipole_eV": "How far joining raises the film's levels against the substrate's, from where a common vacuum level puts them."}, "search": ["the learned potential PET-MAD, with D3's dispersion, relaxed 32 placings of 2 pairs of endings, and has a work of separation of 0.90 J/m² for this one", "RbAgO ends, before relaxing and in one cell of its face, in Rb₂AgO₂, Ag₂ at 2.2 Å", "ZnGa₂Se₄(001) is made neutral by a partly filled outer plane, and ends, before relaxing and in 2 cells of its face, in Ga, Se₄ at 1.3 Å, Zn₂Ga₂ at 2.7 Å"], "other_endings": ["in the same DFT with ZnGa₂Se₄ ending in ZnGa, Se₄ at 1.4 Å, Ga₂ at 2.7 Å, which ranks 0.17 J/m² behind: valence offset +0.09 eV, conduction offset −0.36 eV, dipole +2.25 eV and work of separation 0.82 J/m², with a bare ionisation energy of 6.20 eV for ZnGa₂Se₄ and Ga–O nearest across (its joined cell's furthest atom, of Zn, moved 2.64 Å; less sure, for a rearranged joined cell, a rearranged bare slab and the start of a reaction or of mixing)"], "bonding": "shortest distance across 1.82 Å (Ga–O, the film's atom first); contacts within 1.17 times their covalent radii and 0.7 Å of both atoms' shortest: Ga–O 1.6 per nm² at 1.82–1.83 Å, Se–Rb 9.1 per nm² at 3.17–3.91 Å", "structure": {"cell_A": [[-2.873, 7.048, 0.0], [-14.364, -7.048, 0.0], [0.0, 0.0, 56.0]], "symbols": "Rb Rb Ag O O Ag Ag O O Ag Rb Rb Rb Rb Ag O O Ag Ag O O Ag Rb Rb Rb Rb Ag O O Ag Ag O O Ag Rb Rb Rb Rb Ag O O Ag Ag O O Ag Rb Rb Rb Rb Ag O O Ag Ag O O Ag Rb Rb Rb Rb Ag O O Ag Ag O O Ag Rb Rb Rb Rb Ag O O Ag Ag O O Ag Rb Rb Rb Rb Ag O O Ag Ag O O Ag Rb Rb Rb Rb Ag O O Ag Ag O O Ag Rb Rb Ga Se Se Se Se Zn Ga Zn Ga Se Se Se Se Ga Ga Se Se Se Se Zn Ga Zn Ga Se Se Se Se Ga Ga Se Se Se Se Zn Ga Zn Ga Se Se Se Se Ga Ga Se Se Se Se Zn Ga Zn Ga Se Se Se Se Ga Ga Se Se Se Se Zn Ga Zn Ga Se Se Se Se Ga Ga Se Se Se Se Zn Ga Zn Ga Se Se Se Se Ga Ga Se Se Se Se Zn Ga Zn Ga Se Se Se Se Ga Ga Se Se Se Se Zn Ga Zn Ga Se Se Se Se Ga", "substrate_atoms": 108, "positions_from_the_learned_potential_A": [[-5.74, 2.29, 7.33], [-5.74, -2.3, 7.33], [-8.62, -0.0, 7.64], [-8.62, 2.05, 7.66], [-5.74, 4.99, 7.66], [-5.74, 4.98, 9.7], [-8.62, 2.07, 9.71], [-5.75, 5.0, 11.75], [-8.62, 2.05, 11.75], [-8.62, 0.0, 11.76], [-5.75, -2.21, 11.91], [-5.75, 2.21, 11.91], [-8.62, 2.21, 14.55], [-5.75, 4.84, 14.55], [-11.49, 0.0, 14.7], [-5.75, 2.05, 14.71], [-5.75, -2.05, 14.71], [-5.75, -2.06, 16.75], [-5.75, 2.06, 16.75], [-5.75, -2.05, 18.8], [-5.75, 2.05, 18.8], [-11.49, 0.0, 18.81], [-5.75, 4.84, 18.96], [-8.62, 2.21, 18.96], [-5.75, 2.21, 21.59], [-5.75, -2.21, 21.59], [-8.62, -0.06, 21.89], [-8.61, 1.99, 21.69], [-5.76, 5.05, 21.66], [-5.66, 4.93, 23.69], [-8.62, 2.08, 23.73], [-5.58, 4.86, 25.7], [-8.64, 2.16, 25.74], [-8.58, 0.15, 26.06], [-5.65, -2.22, 26.0], [-5.85, 2.36, 26.32], [-14.36, -4.75, 7.33], [-2.87, 4.75, 7.33], [-2.87, -0.0, 7.64], [-2.87, 2.05, 7.66], [-14.36, -2.05, 7.66], [-14.36, -2.06, 9.7], [-2.87, 2.07, 9.71], [-14.36, -2.05, 11.75], [-2.87, 2.05, 11.75], [-2.87, 0.0, 11.76], [-2.87, 4.84, 11.91], [-14.36, -4.84, 11.91], [-2.87, 2.21, 14.55], [-14.36, -2.21, 14.55], [-5.75, 0.0, 14.7], [-14.36, -5.0, 14.71], [-2.87, 5.0, 14.71], [-2.87, 4.99, 16.75], [-14.36, -4.99, 16.75], [-2.87, 5.0, 18.8], [-14.36, -5.0, 18.8], [-5.75, 0.0, 18.81], [-14.36, -2.21, 18.96], [-2.87, 2.21, 18.96], [-14.36, -4.84, 21.59], [-2.87, 4.84, 21.59], [-2.89, 0.05, 21.87], [-2.89, 2.08, 22.1], [-14.38, -2.05, 21.64], [-14.41, -2.05, 23.68], [-2.8, 2.01, 24.15], [-14.43, -2.01, 25.69], [-2.7, 1.89, 26.36], [-2.76, -0.19, 25.91], [-2.71, 5.01, 26.51], [-14.1, -4.67, 26.34], [-11.49, 2.29, 7.33], [-11.48, -2.3, 7.33], [-14.36, -0.0, 7.64], [-11.49, -5.0, 7.66], [-8.61, -2.05, 7.66], [-8.61, -2.06, 9.7], [-11.49, -4.98, 9.71], [-8.62, -2.05, 11.75], [-11.49, -5.0, 11.75], [-14.36, -0.0, 11.76], [-11.49, -2.21, 11.91], [-11.49, 2.21, 11.91], [-11.49, -4.84, 14.55], [-8.62, -2.21, 14.55], [-2.87, 7.05, 14.7], [-11.49, 2.05, 14.71], [-11.49, -2.05, 14.71], [-11.49, -2.06, 16.75], [-11.49, 2.06, 16.75], [-11.49, -2.05, 18.8], [-11.49, 2.05, 18.8], [-2.87, 7.05, 18.81], [-8.62, -2.21, 18.96], [-11.49, -4.84, 18.96], [-11.49, 2.21, 21.59], [-11.49, -2.21, 21.59], [-14.37, 0.01, 21.65], [-11.49, -4.99, 21.65], [-8.62, -2.09, 22.14], [-8.72, -2.02, 24.2], [-11.44, -4.93, 23.69], [-8.64, -1.98, 26.41], [-11.39, -4.93, 25.7], [-14.36, 0.05, 25.76], [-11.8, -2.32, 26.38], [-11.49, 1.93, 26.19], [-5.14, -1.34, 48.0], [-15.99, -1.29, 48.36], [-7.5, -1.65, 48.38], [-4.13, 0.7, 48.67], [-6.01, 4.23, 48.61], [-15.64, -3.21, 47.13], [-16.9, 0.1, 46.79], [-2.28, -0.83, 47.6], [-5.11, 2.37, 47.12], [-1.59, -0.21, 45.41], [-5.07, -2.12, 45.58], [-6.85, 1.44, 45.58], [-3.16, 2.93, 45.77], [-5.97, -0.35, 44.23], [-3.76, 4.79, 44.31], [-15.02, -4.79, 43.01], [-9.1, 2.25, 43.01], [-5.68, 4.02, 43.01], [-4.08, 0.49, 43.01], [-14.21, -6.56, 41.53], [-15.65, -3.04, 41.5], [-4.88, 2.25, 41.53], [-3.44, -1.27, 41.5], [-3.13, 3.25, 40.1], [-6.63, 1.26, 40.1], [-5.28, -2.04, 40.1], [-1.6, -0.5, 40.1], [-7.39, 3.13, 38.79], [-2.37, 1.37, 38.79], [-16.46, -1.27, 37.54], [-7.67, -1.28, 37.54], [-4.25, 0.49, 37.54], [-5.51, 4.01, 37.54], [-15.65, -3.03, 36.06], [-14.22, -6.56, 36.03], [-3.44, -1.27, 36.06], [-4.88, 2.25, 36.03], [-1.69, -0.28, 34.63], [-5.19, -2.27, 34.63], [-6.72, 1.48, 34.63], [-3.04, 3.02, 34.63], [-5.96, -0.4, 33.33], [-3.79, 4.9, 33.32], [-15.01, -4.82, 32.07], [-9.07, 2.18, 32.1], [-5.69, 4.09, 32.07], [-4.09, 0.53, 32.1], [-6.69, -2.96, 30.66], [-15.55, -3.0, 30.6], [-5.23, 2.13, 30.66], [-3.53, -1.22, 30.56], [-3.34, 3.36, 29.38], [-6.76, 1.13, 29.11], [-5.0, -2.3, 29.12], [-1.59, -0.3, 29.13], [-2.6, 1.57, 28.15], [-12.32, -4.86, 48.0], [-8.81, 2.23, 48.36], [-14.69, -5.17, 48.38], [-11.31, -2.83, 48.67], [-13.2, 0.71, 48.61], [-8.46, 0.31, 47.13], [-9.72, 3.63, 46.79], [-9.46, -4.35, 47.6], [-12.29, -1.16, 47.12], [-8.77, -3.73, 45.41], [-12.25, -5.65, 45.58], [-14.03, -2.08, 45.58], [-10.34, -0.6, 45.77], [-13.15, -3.88, 44.23], [-10.94, 1.27, 44.31], [-7.84, -1.27, 43.01], [-16.29, -1.28, 43.01], [-12.87, 0.49, 43.01], [-11.26, -3.04, 43.01], [-7.03, -3.03, 41.53], [-8.47, 0.49, 41.5], [-12.06, -1.27, 41.53], [-10.62, -4.8, 41.5], [-10.31, -0.28, 40.1], [-13.81, -2.27, 40.1], [-12.46, -5.56, 40.1], [-8.78, -4.03, 40.1], [-14.58, -0.39, 38.79], [-9.55, -2.15, 38.79], [-9.28, 2.25, 37.54], [-14.85, -4.8, 37.54], [-11.43, -3.03, 37.54], [-12.7, 0.49, 37.54], [-8.47, 0.49, 36.06], [-7.03, -3.04, 36.03], [-10.62, -4.8, 36.06], [-12.06, -1.27, 36.03], [-8.87, -3.8, 34.63], [-12.38, -5.79, 34.63], [-13.9, -2.04, 34.63], [-10.22, -0.5, 34.63], [-13.14, -3.91, 33.32], [-11.0, 1.36, 33.31], [-7.82, -1.35, 32.1], [-16.31, -1.24, 32.03], [-12.84, 0.51, 31.97], [-11.28, -2.99, 32.04], [-13.94, -6.38, 30.52], [-8.4, 0.44, 30.6], [-12.35, -1.42, 30.5], [-10.74, -4.77, 30.52], [-10.33, -0.35, 29.13], [-14.07, -2.17, 29.0], [-12.25, -5.67, 28.99], [-8.62, -4.02, 29.3], [-9.02, -2.04, 28.18]], "relaxed_positions_A": [[-5.74, 2.29, 7.33], [-5.74, -2.3, 7.33], [-8.62, -0.0, 7.64], [-8.62, 2.05, 7.66], [-5.74, 4.99, 7.66], [-5.74, 4.98, 9.7], [-8.62, 2.07, 9.71], [-5.75, 5.0, 11.75], [-8.62, 2.05, 11.75], [-8.62, 0.0, 11.76], [-5.75, -2.21, 11.91], [-5.75, 2.21, 11.91], [-8.62, 2.21, 14.55], [-5.75, 4.84, 14.55], [-11.49, 0.0, 14.7], [-5.75, 2.05, 14.71], [-5.75, -2.05, 14.71], [-5.75, -2.06, 16.75], [-5.75, 2.06, 16.75], [-5.75, -2.05, 18.8], [-5.75, 2.05, 18.8], [-11.49, 0.0, 18.81], [-5.75, 4.84, 18.96], [-8.62, 2.21, 18.96], [-5.75, 2.21, 21.59], [-5.75, -2.21, 21.59], [-8.61, -0.07, 21.89], [-8.6, 1.97, 21.68], [-5.77, 5.07, 21.64], [-5.67, 4.94, 23.67], [-8.61, 2.06, 23.72], [-5.58, 4.86, 25.67], [-8.62, 2.16, 25.73], [-8.58, 0.16, 26.07], [-5.66, -2.21, 25.98], [-5.82, 2.38, 26.34], [-14.36, -4.75, 7.33], [-2.87, 4.75, 7.33], [-2.87, -0.0, 7.64], [-2.87, 2.05, 7.66], [-14.36, -2.05, 7.66], [-14.36, -2.06, 9.7], [-2.87, 2.07, 9.71], [-14.36, -2.05, 11.75], [-2.87, 2.05, 11.75], [-2.87, 0.0, 11.76], [-2.87, 4.84, 11.91], [-14.36, -4.84, 11.91], [-2.87, 2.21, 14.55], [-14.36, -2.21, 14.55], [-5.75, 0.0, 14.7], [-14.36, -5.0, 14.71], [-2.87, 5.0, 14.71], [-2.87, 4.99, 16.75], [-14.36, -4.99, 16.75], [-2.87, 5.0, 18.8], [-14.36, -5.0, 18.8], [-5.75, 0.0, 18.81], [-14.36, -2.21, 18.96], [-2.87, 2.21, 18.96], [-14.36, -4.84, 21.59], [-2.87, 4.84, 21.59], [-2.89, 0.07, 21.86], [-2.89, 2.1, 22.1], [-14.37, -2.04, 21.63], [-14.4, -2.06, 23.67], [-2.79, 2.0, 24.16], [-14.42, -2.02, 25.67], [-2.71, 1.87, 26.36], [-2.76, -0.2, 25.91], [-2.7, 4.99, 26.49], [-14.1, -4.68, 26.34], [-11.49, 2.29, 7.33], [-11.48, -2.3, 7.33], [-14.36, -0.0, 7.64], [-11.49, -5.0, 7.66], [-8.61, -2.05, 7.66], [-8.61, -2.06, 9.7], [-11.49, -4.98, 9.71], [-8.62, -2.05, 11.75], [-11.49, -5.0, 11.75], [-14.36, 0.0, 11.76], [-11.49, -2.21, 11.91], [-11.49, 2.21, 11.91], [-11.49, -4.84, 14.55], [-8.62, -2.21, 14.55], [-2.87, 7.05, 14.7], [-11.49, 2.05, 14.71], [-11.49, -2.05, 14.71], [-11.49, -2.06, 16.75], [-11.49, 2.06, 16.75], [-11.49, -2.05, 18.8], [-11.49, 2.05, 18.8], [-2.87, 7.05, 18.81], [-8.62, -2.21, 18.96], [-11.49, -4.84, 18.96], [-11.49, 2.21, 21.59], [-11.49, -2.21, 21.59], [-14.36, 0.01, 21.64], [-11.49, -4.99, 21.64], [-8.62, -2.1, 22.15], [-8.71, -2.0, 24.2], [-11.44, -4.93, 23.68], [-8.64, -1.96, 26.4], [-11.38, -4.93, 25.69], [-14.35, 0.05, 25.71], [-11.79, -2.34, 26.39], [-11.49, 1.96, 26.16], [-5.14, -1.34, 47.99], [-15.99, -1.29, 48.35], [-7.51, -1.65, 48.37], [-4.14, 0.7, 48.66], [-6.02, 4.23, 48.6], [-15.64, -3.21, 47.12], [-16.91, 0.1, 46.78], [-2.28, -0.83, 47.59], [-5.12, 2.37, 47.11], [-1.59, -0.21, 45.4], [-5.07, -2.12, 45.57], [-6.85, 1.44, 45.58], [-3.17, 2.93, 45.76], [-5.97, -0.35, 44.22], [-3.76, 4.79, 44.3], [-15.02, -4.8, 43.0], [-9.11, 2.25, 43.0], [-5.69, 4.02, 43.0], [-4.08, 0.48, 43.0], [-14.22, -6.56, 41.52], [-15.66, -3.04, 41.49], [-4.88, 2.25, 41.52], [-3.45, -1.27, 41.49], [-3.13, 3.25, 40.09], [-6.63, 1.26, 40.09], [-5.29, -2.04, 40.09], [-1.61, -0.51, 40.09], [-7.4, 3.13, 38.78], [-2.37, 1.37, 38.78], [-16.46, -1.27, 37.53], [-7.67, -1.28, 37.53], [-4.25, 0.49, 37.53], [-5.52, 4.01, 37.53], [-15.65, -3.03, 36.05], [-14.22, -6.56, 36.02], [-3.44, -1.27, 36.05], [-4.88, 2.25, 36.02], [-1.69, -0.28, 34.62], [-5.2, -2.27, 34.62], [-6.72, 1.48, 34.62], [-3.04, 3.02, 34.62], [-5.97, -0.4, 33.32], [-3.8, 4.9, 33.31], [-15.01, -4.82, 32.06], [-9.07, 2.17, 32.1], [-5.71, 4.1, 32.07], [-4.1, 0.53, 32.08], [-6.7, -2.97, 30.66], [-15.55, -3.0, 30.6], [-5.24, 2.14, 30.65], [-3.54, -1.22, 30.54], [-3.35, 3.38, 29.38], [-6.77, 1.12, 29.1], [-5.01, -2.32, 29.11], [-1.59, -0.31, 29.11], [-2.61, 1.58, 28.16], [-12.32, -4.86, 47.99], [-8.81, 2.23, 48.35], [-14.69, -5.17, 48.37], [-11.32, -2.83, 48.66], [-13.2, 0.71, 48.6], [-8.46, 0.31, 47.12], [-9.72, 3.63, 46.78], [-9.46, -4.35, 47.59], [-12.3, -1.16, 47.11], [-8.77, -3.73, 45.4], [-12.26, -5.65, 45.57], [-14.03, -2.08, 45.58], [-10.35, -0.6, 45.76], [-13.15, -3.88, 44.22], [-10.95, 1.27, 44.3], [-7.84, -1.27, 43.0], [-16.29, -1.28, 43.0], [-12.87, 0.49, 43.0], [-11.26, -3.04, 43.0], [-7.04, -3.03, 41.52], [-8.47, 0.49, 41.49], [-12.06, -1.27, 41.52], [-10.63, -4.8, 41.49], [-10.31, -0.28, 40.09], [-13.82, -2.27, 40.09], [-12.47, -5.56, 40.09], [-8.79, -4.03, 40.09], [-14.58, -0.39, 38.78], [-9.55, -2.16, 38.78], [-9.28, 2.25, 37.53], [-14.85, -4.8, 37.53], [-11.43, -3.03, 37.53], [-12.7, 0.48, 37.53], [-8.47, 0.49, 36.05], [-7.04, -3.04, 36.02], [-10.63, -4.8, 36.05], [-12.06, -1.27, 36.02], [-8.88, -3.8, 34.62], [-12.38, -5.79, 34.62], [-13.9, -2.04, 34.62], [-10.22, -0.51, 34.62], [-13.14, -3.91, 33.31], [-11.0, 1.36, 33.3], [-7.83, -1.36, 32.09], [-16.31, -1.24, 32.03], [-12.84, 0.52, 31.96], [-11.29, -2.98, 32.03], [-13.94, -6.38, 30.52], [-8.41, 0.44, 30.59], [-12.36, -1.41, 30.49], [-10.75, -4.77, 30.52], [-10.34, -0.33, 29.11], [-14.08, -2.18, 28.99], [-12.25, -5.68, 28.98], [-8.62, -4.03, 29.28], [-9.0, -2.02, 28.18]], "largest_force_eV_per_A": 0.031}, "notes_on_the_results": {"warnings": ["Alone, the slab of ZnGa₂Se₄ has states deep in its gap, as a face that isn't fully reconstructed does. Its bare levels, the dipole and the work may therefore be far from a real surface's, and so may the line-up where the crystals hardly bond.", "Alone, the slab of ZnGa₂Se₄ has rearranged, moving an atom of Ga by 1.8 Å. Its bare levels are that slab's, and the work is measured against it."]}, "run_times": ["structure search with the learned potential PET-MAD and D3 (220 atoms): 390 s on 16 vCPUs (AMD EPYC).", "r²SCAN+rVV10 potentials and edges of a bulk crystal in our DFT code, 2 runs (7 to 12 atoms): 6 to 11 s each on 16 vCPUs (AMD EPYC).", "HSE06 band edges of a bulk crystal in our DFT code, 2 runs (7 to 12 atoms): 11 to 18 s each on 16 vCPUs (AMD EPYC).", "r²SCAN+rVV10 relaxation of a slab in our DFT code, 5 runs (108 to 220 atoms): 162 to 2,482 s each on 16 vCPUs (Intel Xeon).", "r²SCAN+rVV10 single point of a slab in our DFT code, 2 runs (220 atoms): 334 to 400 s each on 60 vCPUs (Intel Xeon).", "r²SCAN+rVV10 single point of a slab in our DFT code, 3 runs (108 to 112 atoms): 250 to 483 s each on 16 vCPUs (Intel Xeon)."]}